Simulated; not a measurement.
{"series": "Pairs of W on a site of Hf with a defect on a site of Hf in polar Hf0.5Zr0.5O2 with its cations ordered, at the charge 0", "what_changes": "the partner", "about": "These values are gathered from the members' own records, and the series may have further members that aren't given here. A pair of members is compared in the methods that have both. The methods disagree on it if two put it in opposite orders, each by more than any stated margin, and it's otherwise too close to tell if one is within that margin. Signs are counted likewise. A percentage is null where the mean size is within the margin. Agreement between methods doesn't show that they're right.", "quantities": [{"quantity": "the relaxation volume, in Å³", "methods_and_checks": ["Plane-wave PAW DFT, from supercells' stresses, with each method on its own lattice. Against measurements, and as a share of their mean size, HSE06 missed the volumes of 12 dopants in Si, Ge, GaAs and diamond by 20% on average, the pressure shifts of 16 levels in Si, Ge, GaAs and InP by 19%, and the traceless dipoles of 6 defects in Si and diamond by 26%, with every clear sign right. Most of those levels' shifts are largely the band's own. No other host was checked, and so no oxide or nitride."], "members": [{"member": "Al on a site of Hf", "HSE06": -7.1, "DD-r²SCAN": -7.1, "r²SCAN": -6.5}, {"member": "Ga on a site of Hf", "HSE06": -5.2, "DD-r²SCAN": -5.3, "r²SCAN": -4.8}, {"member": "La on a site of Hf", "HSE06": 9.8, "DD-r²SCAN": 10.1, "r²SCAN": 10.6}, {"member": "Mg on a site of Hf", "HSE06": -3.1, "DD-r²SCAN": -3.6, "r²SCAN": -3.2}, {"member": "Sc on a site of Hf", "HSE06": -4.0, "DD-r²SCAN": -3.9, "r²SCAN": -3.6}, {"member": "Si on a site of Hf", "HSE06": -0.4, "DD-r²SCAN": -0.4, "r²SCAN": -0.1}, {"member": "Sr on a site of Hf", "HSE06": 9.4, "DD-r²SCAN": 8.9, "r²SCAN": 9.6}, {"member": "Y on a site of Hf", "HSE06": 2.4, "DD-r²SCAN": 2.7, "r²SCAN": 3.1}], "agreement": {"margin": 0.7, "all methods": {"on_each_member's_sign": {"agree": 7, "disagree": 0, "too_close_to_tell": 1}, "on_each_pair's_order": {"agree": 26, "disagree": 0, "too_close_to_tell": 2}}, "DD-r²SCAN against HSE06": {"on_each_member's_sign": {"agree": 7, "disagree": 0, "too_close_to_tell": 1}, "on_each_pair's_order": {"agree": 26, "disagree": 0, "too_close_to_tell": 2}, "mean_difference": -0.05, "mean_absolute_difference_as_percent_of_the_mean_size": 4.3, "mean_absolute_difference_in_changes_between_members_as_percent_of_their_mean_size": 4.8}, "r²SCAN against HSE06": {"on_each_member's_sign": {"agree": 7, "disagree": 0, "too_close_to_tell": 1}, "on_each_pair's_order": {"agree": 26, "disagree": 0, "too_close_to_tell": 2}, "mean_difference": 0.412, "mean_absolute_difference_as_percent_of_the_mean_size": 8.5, "mean_absolute_difference_in_changes_between_members_as_percent_of_their_mean_size": 4.5}}}]}